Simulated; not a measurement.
{"series": "The cleavage of wurtzite crystals on (1 0 -1 4)", "what_changes": "the crystal", "about": "These values are gathered from the members' own records, and the series may have further members that aren't given here. A pair of members is compared in the methods that have both. The methods disagree on it if two put it in opposite orders, each by more than any stated margin, and it's otherwise too close to tell if one is within that margin. Signs are counted likewise. A percentage is null where the mean size is within the margin. Agreement between methods doesn't show that they're right.", "quantities": [{"quantity": "the lowest relaxed work of separation, in J/m²", "methods_and_checks": ["The work of separation is the energy to part the crystal at a cut, per unit area, and so is the sum of the two new faces' energies. The rigid one moves the two sides apart with no atom relaxed, and the traction is its slope with the opening. r²SCAN relaxed a member in VASP 6.6.1 (a patched build), and any other functional is a single point on its structures, strained to its own lattice but for HSE06 and r²SCAN+rVV10. On the cases calculated so far, the main method missed its check against published measurements, most of them taken from abstracts or at second hand: Griffith's toughness was off by 31% (0.18 MPa√m) at the median of 37 measured planes of brittle crystals, and too low in 25, and the order was right in 92% of the pairs whose measurements differ by over 30%. The plane of lowest toughness was one that is seen to cleave most readily in 36 of 47 crystals."], "members": [{"member": "AlN", "note": "No wider cell was searched. From either of two starts, a single point for PBEsol's value kept under half the moments of the state that it repeats, so it may be another magnetic state's. Even in the plane's own cell, the clean faces are a reconstruction that the search found, and which may need heat to form. Relaxed as they were cut, their work without spin is 0.80 J/m², or 13%, higher. The cut's two faces differ, and charge or a field can pass between them through so thin a slab. The work may then depend on its thickness. The rigid cut has no gap, as is usual for a polar cut, whose work may be much lower with a stepped cut in a larger cell than was searched.", "r2SCAN": 6.1, "PBEsol": 5.8, "r2SCAN+rVV10": 6.51, "HSE06": 5.95}, {"member": "GaN", "note": "No wider cell was searched. From either of two starts, a single point for PBEsol's value kept under half the moments of the state that it repeats, so it may be another magnetic state's. Even in the plane's own cell, the clean faces are a reconstruction that the search found, and which may need heat to form. Relaxed as they were cut, their work without spin is 0.71 J/m², or 14%, higher. The cut's two faces differ, and charge or a field can pass between them through so thin a slab. The work may then depend on its thickness. The rigid cut has no gap, as is usual for a polar cut, whose work may be much lower with a stepped cut in a larger cell than was searched.", "r2SCAN": 4.89, "PBEsol": 4.69, "r2SCAN+rVV10": 5.34, "HSE06": 4.76}], "agreement": {"margin": 0.03, "all methods": {"on_each_member's_sign": {"agree": 2, "disagree": 0}, "on_each_pair's_order": {"agree": 1, "disagree": 0}}, "PBEsol against r2SCAN": {"on_each_member's_sign": {"agree": 2, "disagree": 0}, "on_each_pair's_order": {"agree": 1, "disagree": 0}, "mean_difference": -0.25, "mean_absolute_difference_as_percent_of_the_mean_size": 4.5, "mean_absolute_difference_in_changes_between_members_as_percent_of_their_mean_size": 8.3}, "r2SCAN+rVV10 against r2SCAN": {"on_each_member's_sign": {"agree": 2, "disagree": 0}, "on_each_pair's_order": {"agree": 1, "disagree": 0}, "mean_difference": 0.43, "mean_absolute_difference_as_percent_of_the_mean_size": 7.8, "mean_absolute_difference_in_changes_between_members_as_percent_of_their_mean_size": 3.3}, "HSE06 against r2SCAN": {"on_each_member's_sign": {"agree": 2, "disagree": 0}, "on_each_pair's_order": {"agree": 1, "disagree": 0}, "mean_difference": -0.14, "mean_absolute_difference_as_percent_of_the_mean_size": 2.5, "mean_absolute_difference_in_changes_between_members_as_percent_of_their_mean_size": 1.7}}}, {"quantity": "the rigid work of separation, in J/m²", "methods_and_checks": ["The work of separation is the energy to part the crystal at a cut, per unit area, and so is the sum of the two new faces' energies. The rigid one moves the two sides apart with no atom relaxed, and the traction is its slope with the opening. r²SCAN relaxed a member in VASP 6.6.1 (a patched build), and any other functional is a single point on its structures, strained to its own lattice but for HSE06 and r²SCAN+rVV10. On the cases calculated so far, the main method missed its check against published measurements, most of them taken from abstracts or at second hand: Griffith's toughness was off by 31% (0.18 MPa√m) at the median of 37 measured planes of brittle crystals, and too low in 25, and the order was right in 92% of the pairs whose measurements differ by over 30%. The plane of lowest toughness was one that is seen to cleave most readily in 36 of 47 crystals."], "members": [{"member": "AlN", "note": "No wider cell was searched. From either of two starts, a single point for PBEsol's value kept under half the moments of the state that it repeats, so it may be another magnetic state's. Even in the plane's own cell, the clean faces are a reconstruction that the search found, and which may need heat to form. Relaxed as they were cut, their work without spin is 0.80 J/m², or 13%, higher. The cut's two faces differ, and charge or a field can pass between them through so thin a slab. The work may then depend on its thickness. The rigid cut has no gap, as is usual for a polar cut, whose work may be much lower with a stepped cut in a larger cell than was searched.", "r2SCAN": 8.07, "PBEsol": 7.68, "r2SCAN+rVV10": 8.44}, {"member": "GaN", "note": "No wider cell was searched. From either of two starts, a single point for PBEsol's value kept under half the moments of the state that it repeats, so it may be another magnetic state's. Even in the plane's own cell, the clean faces are a reconstruction that the search found, and which may need heat to form. Relaxed as they were cut, their work without spin is 0.71 J/m², or 14%, higher. The cut's two faces differ, and charge or a field can pass between them through so thin a slab. The work may then depend on its thickness. The rigid cut has no gap, as is usual for a polar cut, whose work may be much lower with a stepped cut in a larger cell than was searched.", "r2SCAN": 6.58, "PBEsol": 6.37, "r2SCAN+rVV10": 7.02}], "agreement": {"margin": 0.03, "all methods": {"on_each_member's_sign": {"agree": 2, "disagree": 0}, "on_each_pair's_order": {"agree": 1, "disagree": 0}}, "PBEsol against r2SCAN": {"on_each_member's_sign": {"agree": 2, "disagree": 0}, "on_each_pair's_order": {"agree": 1, "disagree": 0}, "mean_difference": -0.3, "mean_absolute_difference_as_percent_of_the_mean_size": 4.1, "mean_absolute_difference_in_changes_between_members_as_percent_of_their_mean_size": 12.1}, "r2SCAN+rVV10 against r2SCAN": {"on_each_member's_sign": {"agree": 2, "disagree": 0}, "on_each_pair's_order": {"agree": 1, "disagree": 0}, "mean_difference": 0.405, "mean_absolute_difference_as_percent_of_the_mean_size": 5.5, "mean_absolute_difference_in_changes_between_members_as_percent_of_their_mean_size": 4.7}}}, {"quantity": "the peak of the rigid traction, in GPa", "methods_and_checks": ["The work of separation is the energy to part the crystal at a cut, per unit area, and so is the sum of the two new faces' energies. The rigid one moves the two sides apart with no atom relaxed, and the traction is its slope with the opening. r²SCAN relaxed a member in VASP 6.6.1 (a patched build), and any other functional is a single point on its structures, strained to its own lattice but for HSE06 and r²SCAN+rVV10. On the cases calculated so far, the main method missed its check against published measurements, most of them taken from abstracts or at second hand: Griffith's toughness was off by 31% (0.18 MPa√m) at the median of 37 measured planes of brittle crystals, and too low in 25, and the order was right in 92% of the pairs whose measurements differ by over 30%. The plane of lowest toughness was one that is seen to cleave most readily in 36 of 47 crystals."], "members": [{"member": "AlN", "note": "No wider cell was searched. From either of two starts, a single point for PBEsol's value kept under half the moments of the state that it repeats, so it may be another magnetic state's. Even in the plane's own cell, the clean faces are a reconstruction that the search found, and which may need heat to form. Relaxed as they were cut, their work without spin is 0.80 J/m², or 13%, higher. The cut's two faces differ, and charge or a field can pass between them through so thin a slab. The work may then depend on its thickness. The rigid cut has no gap, as is usual for a polar cut, whose work may be much lower with a stepped cut in a larger cell than was searched.", "r2SCAN": 53.1, "PBEsol": 49.8, "r2SCAN+rVV10": 53.8}, {"member": "GaN", "note": "No wider cell was searched. From either of two starts, a single point for PBEsol's value kept under half the moments of the state that it repeats, so it may be another magnetic state's. Even in the plane's own cell, the clean faces are a reconstruction that the search found, and which may need heat to form. Relaxed as they were cut, their work without spin is 0.71 J/m², or 14%, higher. The cut's two faces differ, and charge or a field can pass between them through so thin a slab. The work may then depend on its thickness. The rigid cut has no gap, as is usual for a polar cut, whose work may be much lower with a stepped cut in a larger cell than was searched.", "r2SCAN": 45.7, "PBEsol": 43.9, "r2SCAN+rVV10": 46.9}], "agreement": {"margin": 0.3, "all methods": {"on_each_member's_sign": {"agree": 2, "disagree": 0}, "on_each_pair's_order": {"agree": 1, "disagree": 0}}, "PBEsol against r2SCAN": {"on_each_member's_sign": {"agree": 2, "disagree": 0}, "on_each_pair's_order": {"agree": 1, "disagree": 0}, "mean_difference": -2.55, "mean_absolute_difference_as_percent_of_the_mean_size": 5.2, "mean_absolute_difference_in_changes_between_members_as_percent_of_their_mean_size": 20.3}, "r2SCAN+rVV10 against r2SCAN": {"on_each_member's_sign": {"agree": 2, "disagree": 0}, "on_each_pair's_order": {"agree": 1, "disagree": 0}, "mean_difference": 0.95, "mean_absolute_difference_as_percent_of_the_mean_size": 1.9, "mean_absolute_difference_in_changes_between_members_as_percent_of_their_mean_size": 6.8}}}, {"quantity": "Griffith's toughness at its least, in MPa√m", "methods_and_checks": ["The work of separation is the energy to part the crystal at a cut, per unit area, and so is the sum of the two new faces' energies. The rigid one moves the two sides apart with no atom relaxed, and the traction is its slope with the opening. r²SCAN relaxed a member in VASP 6.6.1 (a patched build), and any other functional is a single point on its structures, strained to its own lattice but for HSE06 and r²SCAN+rVV10. On the cases calculated so far, the main method missed its check against published measurements, most of them taken from abstracts or at second hand: Griffith's toughness was off by 31% (0.18 MPa√m) at the median of 37 measured planes of brittle crystals, and too low in 25, and the order was right in 92% of the pairs whose measurements differ by over 30%. The plane of lowest toughness was one that is seen to cleave most readily in 36 of 47 crystals."], "members": [{"member": "AlN", "note": "No wider cell was searched. From either of two starts, a single point for PBEsol's value kept under half the moments of the state that it repeats, so it may be another magnetic state's. Even in the plane's own cell, the clean faces are a reconstruction that the search found, and which may need heat to form. Relaxed as they were cut, their work without spin is 0.80 J/m², or 13%, higher. The cut's two faces differ, and charge or a field can pass between them through so thin a slab. The work may then depend on its thickness. The rigid cut has no gap, as is usual for a polar cut, whose work may be much lower with a stepped cut in a larger cell than was searched.", "r2SCAN": 1.44}, {"member": "GaN", "note": "No wider cell was searched. From either of two starts, a single point for PBEsol's value kept under half the moments of the state that it repeats, so it may be another magnetic state's. Even in the plane's own cell, the clean faces are a reconstruction that the search found, and which may need heat to form. Relaxed as they were cut, their work without spin is 0.71 J/m², or 14%, higher. The cut's two faces differ, and charge or a field can pass between them through so thin a slab. The work may then depend on its thickness. The rigid cut has no gap, as is usual for a polar cut, whose work may be much lower with a stepped cut in a larger cell than was searched.", "r2SCAN": 1.22}]}]}